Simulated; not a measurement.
{"material": "Pm-3m LaAlO₃(110) on Fm-3m Cs₂GeF₆(110)", "family": "junctions of semiconductors and insulators", "design": {"substrate": "Cs2GeF6", "film": "LaAlO3 Pm-3m", "fit": 1}, "method": "One abrupt interface between two stoichiometric slabs in vacuum, at 0 K, with the film strained to the substrate. Indices are on the axes of each space group's standard setting. Each crystal was relaxed beforehand in r²SCAN+rVV10 in VASP. The learned potential PET-MAD ranked its faces and endings, and with D3 chose the arrangement, and but for magnetic metals and some other magnets set the film's thinning and inner displacements and each slab's far face, which DFT holds as they are. r²SCAN+rVV10 in our DFT code (PAW, 480 eV, dipole correction) relaxed up to 6 Å on each side of the interface, and the same atoms of each slab alone, for up to three pairs of endings. The values are those of the pair with the highest work of separation less the cost of its two cuts, which is the potential's less what the bare slabs gain in DFT. Band edges are those of the unstrained bulk crystals in HSE06, plus any spin–orbit shift from r²SCAN in VASP, lined up by the atoms' potentials in each slab's middle, and followed to the interface along any field there.", "check_against_measurements": {"summary": "The valence offsets were compared with published measurements on 103 pairs, whatever face was measured, and the conduction offsets on 40, many of them derived from measured gaps. They were 0.91 and 0.93 eV off (root mean square). Half of the valence offsets were within 0.38 eV, but 19 missed by over 1 eV, and the worst by 3.9 eV. Sorted afterwards, those with a face that is said to be made neutral by a partly filled plane, or with a warning of a field, did no better than predicting no change, and those with a gap of over 6 eV were about 1.2 eV off. The work and the dipole are unchecked. About a fifth of the library was added after this comparison: most of its magnets, ordered alloys and semimetals, every crystal of over 24 atoms, and those with Pr, Nd or a noble gas.", "properties": {"valence offset": {"bar": "missed, with a mean error in a change of 0.92 eV, against a bar of 0.35 and 1.76 for predicting no change", "least_change_taken_as_resolved": "0.95 eV"}, "conduction offset": {"bar": "missed, with a mean error in a change of 0.70 eV, against a bar of 0.35 and 1.42 for predicting no change", "least_change_taken_as_resolved": "0.95 eV"}}}, "known_limit": "Our DFT code often warns that a k-mesh, which is shifted off Γ, lacks the crystal's symmetry. For 107 bulk crystals with that warning, the HSE06 gaps were within 0.1 eV of VASP's. Its effect on the slabs is untested.", "warnings": ["Nothing tests how far the two crystals would react in time, or whether this interface could be grown. Other faces, endings or oxygen contents can give very different values."], "caution": "Some of these results are doubtful; see the notes after them.", "substrate": {"formula": "Cs2GeF6", "space_group": "Fm-3m", "lattice_lengths_A": [8.836, 8.836, 8.836], "face": "(110)", "cells_in_the_ending": 1, "outer_planes_before_relaxing": "F₂, Cs₂GeF₂ at 1.3 Å, F₂ at 2.6 Å", "on_the_relaxed_bare_face": "each element's outermost atom lies at a depth of 0.0 Å for F, 1.2 Å for Ge and 1.2 Å for Cs", "hse06_gap_eV": 8.79, "r2scan_rvv10_gap_without_spin_orbit_coupling_eV": 7.32, "spin_orbit_coupling_included": true, "bare_ionisation_energy_eV": 10.13, "bare_electron_affinity_eV": 1.34}, "film": {"formula": "LaAlO3", "space_group": "Pm-3m", "lattice_lengths_A": [3.775, 3.775, 3.775], "face": "(110)", "cells_in_the_ending": 1, "outer_planes_before_relaxing": "O, LaAlO at 1.3 Å, O₂ at 2.7 Å (the cut goes through a plane of O₂, and leaves it partly filled, with O)", "on_the_relaxed_bare_face": "each element's outermost atom lies at a depth of 0.0 Å for O, 1.0 Å for La and 1.1 Å for Al", "note": "The lattice lengths are the unstrained crystal's, and the bare levels the strained film's.", "hse06_gap_eV": 4.87, "r2scan_rvv10_gap_without_spin_orbit_coupling_eV": 4.0, "spin_orbit_coupling_included": true, "bare_ionisation_energy_eV": 7.83, "bare_electron_affinity_eV": 2.96}, "fit": "3 cells of LaAlO₃(110) on 1 of Cs₂GeF₆(110), with [1-11] along [1-10], in 55.2 Å² and 159 atoms; the film is strained by −4.4% and −4.4% in the plane and +2.5% along its normal", "values": {"valence_offset_eV": 4.09, "conduction_offset_eV": 0.16, "work_of_separation_J_per_m2": 0.46, "shortest_distance_across_A": 1.98, "interface_dipole_eV": 1.79, "alignment": "staggered (type II), with the lower conduction edge in Cs₂GeF₆ and the higher valence edge in LaAlO₃"}, "standard_errors": {}, "definitions": {"valence_offset_eV": "The film's valence edge less the substrate's.", "conduction_offset_eV": "The film's conduction edge less the substrate's.", "work_of_separation_J_per_m2": "The energy to part the interface into two relaxed slabs, with the film still strained.", "shortest_distance_across_A": "The shortest distance between an atom of the substrate and one of the film.", "interface_dipole_eV": "How far joining raises the film's levels against the substrate's, from where a common vacuum level puts them."}, "search": ["the learned potential PET-MAD, with D3's dispersion, relaxed 32 placings, and has a work of separation of 0.60 J/m² for this one", "Cs₂GeF₆ ends, before relaxing and in one cell of its face, in F₂, Cs₂GeF₂ at 1.3 Å, F₂ at 2.6 Å", "LaAlO₃ ends, before relaxing and in one cell of its face, in O, LaAlO at 1.3 Å, O₂ at 2.7 Å (the cut goes through a plane of O₂, and leaves it partly filled, with O)"], "other_endings": [], "bonding": "shortest distance across 1.98 Å (Al–F, the film's atom first); contacts within 1.17 times their covalent radii and 0.7 Å of both atoms' shortest: Al–F 1.8 per nm² at 1.98 Å, La–F 1.8 per nm² at 2.77 Å, O–Cs 5.4 per nm² at 2.89–3.39 Å", "structure": {"cell_A": [[6.248, 0.0, 0.0], [0.0, 8.836, 0.0], [0.0, 0.0, 51.2]], "symbols": "F F Cs Cs Ge F F F F F F Cs Cs Ge F F F F F F Cs Cs Ge F F F F F F Cs Cs Ge F F F F F F Cs Cs Ge F F F F F F Cs Cs Ge F F F F O La Al O O O La Al O O O La Al O O O La Al O O O La Al O O O La Al O O O La Al O O O La Al O O O La Al O O O La Al O O O La Al O O O La Al O O O La Al O O O La Al O O O La Al O O O La Al O O O La Al O O O La Al O O O La Al O O O La Al O O O La Al O O", "substrate_atoms": 54, "positions_from_the_learned_potential_A": [[1.8, 4.42, 6.51], [4.44, 4.42, 6.51], [0.0, 6.55, 7.74], [0.0, 2.29, 7.73], [3.12, 4.42, 7.71], [3.12, 2.61, 7.76], [3.12, 6.23, 7.77], [4.4, 4.42, 9.03], [1.85, 4.42, 9.03], [4.98, 0.0, 9.57], [1.27, 0.0, 9.57], [3.12, 2.22, 10.86], [3.13, 6.62, 10.86], [0.0, 0.0, 10.86], [6.25, 7.03, 10.85], [6.25, 1.81, 10.85], [1.28, 0.0, 12.14], [4.97, 0.0, 12.14], [1.84, 4.42, 12.7], [4.41, 4.42, 12.7], [0.0, 6.63, 13.98], [0.0, 2.21, 13.98], [3.12, 4.42, 13.98], [3.12, 2.61, 13.98], [3.12, 6.23, 13.98], [4.41, 4.42, 15.26], [1.84, 4.42, 15.26], [4.97, 0.0, 15.82], [1.28, 0.0, 15.82], [3.12, 2.21, 17.1], [3.12, 6.63, 17.1], [0.0, 0.0, 17.1], [0.0, 7.02, 17.1], [0.0, 1.81, 17.1], [1.28, 0.0, 18.38], [4.97, 0.0, 18.38], [1.84, 4.42, 18.94], [4.41, 4.42, 18.94], [0.01, 6.65, 20.22], [6.24, 2.27, 20.09], [3.13, 4.39, 20.22], [3.12, 2.58, 20.22], [3.13, 6.19, 20.3], [4.41, 4.35, 21.5], [1.85, 4.37, 21.51], [4.66, 8.7, 23.26], [0.64, 0.28, 22.08], [3.12, 2.31, 23.55], [3.2, 6.24, 23.48], [0.13, 8.63, 23.72], [0.15, 6.89, 23.33], [0.0, 1.5, 24.34], [1.81, 8.63, 24.23], [5.81, 8.17, 25.55], [1.68, 6.7, 44.69], [1.39, 4.7, 43.66], [0.49, 7.54, 43.58], [5.44, 6.26, 43.85], [5.59, 8.36, 42.31], [1.37, 6.92, 42.13], [5.58, 6.15, 40.82], [2.48, 6.14, 40.88], [1.44, 4.67, 40.86], [1.45, 6.87, 39.47], [5.61, 8.35, 39.51], [3.51, 7.62, 38.13], [0.38, 7.62, 38.13], [5.59, 6.15, 38.13], [5.59, 8.36, 36.76], [1.43, 6.88, 36.77], [5.59, 6.15, 35.4], [4.55, 0.26, 35.4], [3.51, 7.62, 35.4], [1.43, 6.88, 34.03], [5.59, 8.36, 34.03], [3.51, 7.62, 32.66], [0.38, 7.62, 32.66], [5.59, 6.15, 32.66], [5.59, 8.31, 31.28], [1.46, 6.88, 31.33], [5.58, 6.16, 29.92], [4.58, 0.26, 29.92], [3.51, 7.63, 29.88], [1.36, 6.92, 28.66], [5.59, 8.39, 28.47], [3.51, 7.68, 27.19], [0.49, 7.55, 27.15], [5.46, 6.18, 27.14], [1.77, 6.63, 26.14], [3.77, 0.81, 44.69], [3.47, 7.65, 43.66], [2.58, 1.65, 43.58], [1.27, 0.37, 43.85], [1.43, 2.47, 42.31], [3.46, 1.03, 42.13], [1.42, 0.26, 40.82], [4.56, 0.25, 40.88], [3.52, 7.61, 40.86], [3.53, 0.98, 39.47], [1.44, 2.46, 39.51], [5.59, 1.73, 38.13], [2.47, 1.73, 38.13], [1.43, 0.26, 38.13], [1.43, 2.47, 36.76], [3.51, 0.99, 36.77], [1.43, 0.26, 35.4], [0.38, 3.2, 35.4], [5.59, 1.73, 35.4], [3.51, 0.99, 34.03], [1.43, 2.47, 34.03], [5.59, 1.73, 32.66], [2.47, 1.73, 32.66], [1.43, 0.26, 32.66], [1.46, 2.48, 31.31], [3.53, 0.96, 31.34], [1.41, 0.26, 29.91], [0.39, 3.18, 29.94], [5.64, 1.7, 30.05], [3.54, 1.11, 28.69], [1.44, 2.49, 28.52], [5.62, 1.71, 26.92], [2.61, 1.69, 27.29], [1.39, 0.34, 27.15], [3.7, 0.89, 26.1], [5.85, 3.75, 44.69], [5.56, 1.75, 43.66], [4.66, 4.6, 43.58], [3.35, 3.31, 43.85], [3.51, 5.41, 42.31], [5.54, 3.98, 42.13], [3.5, 3.21, 40.82], [0.39, 3.19, 40.88], [5.6, 1.72, 40.86], [5.61, 3.92, 39.47], [3.52, 5.4, 39.51], [1.43, 4.67, 38.13], [4.55, 4.67, 38.13], [3.51, 3.2, 38.13], [3.51, 5.41, 36.76], [5.59, 3.94, 36.77], [3.51, 3.2, 35.4], [2.47, 6.15, 35.4], [1.43, 4.67, 35.4], [5.59, 3.94, 34.03], [3.51, 5.41, 34.03], [1.43, 4.67, 32.66], [4.55, 4.67, 32.66], [3.51, 3.2, 32.66], [3.52, 5.41, 31.29], [5.61, 3.93, 31.34], [3.51, 3.21, 30.02], [2.46, 6.15, 29.92], [1.4, 4.68, 29.95], [5.5, 3.87, 28.67], [3.48, 5.37, 28.52], [1.35, 4.7, 27.24], [4.63, 4.56, 27.26], [3.3, 3.35, 26.85], [5.8, 3.8, 26.06]], "relaxed_positions_A": [[1.8, 4.42, 6.51], [4.44, 4.42, 6.51], [0.0, 6.55, 7.74], [0.0, 2.29, 7.73], [3.12, 4.42, 7.71], [3.12, 2.61, 7.76], [3.12, 6.23, 7.77], [4.4, 4.42, 9.03], [1.85, 4.42, 9.03], [4.98, 0.0, 9.57], [1.27, 0.0, 9.57], [3.12, 2.22, 10.86], [3.13, 6.62, 10.86], [0.0, 0.0, 10.86], [6.25, 7.03, 10.85], [6.25, 1.81, 10.85], [1.28, 0.0, 12.14], [4.97, 0.0, 12.14], [1.84, 4.42, 12.7], [4.41, 4.42, 12.7], [0.0, 6.63, 13.98], [0.0, 2.21, 13.98], [3.12, 4.42, 13.98], [3.12, 2.61, 13.98], [3.12, 6.23, 13.98], [4.41, 4.42, 15.26], [1.84, 4.42, 15.26], [4.97, 0.0, 15.82], [1.28, 0.0, 15.82], [3.12, 2.21, 17.1], [3.12, 6.63, 17.1], [0.0, 0.0, 17.1], [0.0, 7.02, 17.1], [0.0, 1.81, 17.1], [1.28, 0.0, 18.38], [4.97, 0.0, 18.38], [1.84, 4.42, 18.94], [4.41, 4.42, 18.94], [0.01, 6.65, 20.29], [6.24, 2.27, 20.17], [3.13, 4.39, 20.22], [3.12, 2.59, 20.19], [3.13, 6.19, 20.27], [4.42, 4.35, 21.49], [1.86, 4.37, 21.5], [4.68, 8.68, 23.2], [0.64, 0.25, 22.05], [3.17, 2.29, 23.63], [3.23, 6.21, 23.57], [0.14, 8.62, 23.72], [0.17, 6.88, 23.32], [0.02, 1.49, 24.28], [1.84, 8.61, 24.19], [5.82, 8.17, 25.5], [1.68, 6.7, 44.73], [1.38, 4.7, 43.7], [0.49, 7.54, 43.62], [5.43, 6.26, 43.89], [5.58, 8.36, 42.35], [1.37, 6.92, 42.17], [5.58, 6.16, 40.86], [2.47, 6.14, 40.92], [1.43, 4.67, 40.9], [1.44, 6.87, 39.51], [5.6, 8.35, 39.55], [3.5, 7.62, 38.17], [0.38, 7.62, 38.17], [5.59, 6.15, 38.17], [5.58, 8.36, 36.8], [1.42, 6.88, 36.81], [5.59, 6.15, 35.44], [4.54, 0.26, 35.44], [3.5, 7.62, 35.44], [1.42, 6.88, 34.07], [5.59, 8.36, 34.07], [3.5, 7.62, 32.7], [0.38, 7.62, 32.7], [5.59, 6.15, 32.7], [5.59, 8.31, 31.29], [1.45, 6.88, 31.35], [5.57, 6.16, 29.96], [4.57, 0.26, 29.94], [3.51, 7.63, 29.88], [1.35, 6.92, 28.66], [5.58, 8.39, 28.47], [3.5, 7.67, 27.21], [0.49, 7.55, 27.14], [5.44, 6.18, 27.11], [1.76, 6.63, 26.13], [3.76, 0.81, 44.73], [3.47, 7.65, 43.7], [2.57, 1.65, 43.62], [1.26, 0.37, 43.89], [1.42, 2.47, 42.35], [3.45, 1.03, 42.17], [1.41, 0.26, 40.86], [4.55, 0.25, 40.92], [3.51, 7.61, 40.9], [3.52, 0.98, 39.51], [1.43, 2.46, 39.55], [5.59, 1.73, 38.17], [2.46, 1.73, 38.17], [1.42, 0.26, 38.17], [1.42, 2.47, 36.8], [3.5, 0.99, 36.81], [1.42, 0.26, 35.44], [0.38, 3.2, 35.44], [5.59, 1.73, 35.44], [3.5, 0.99, 34.07], [1.42, 2.47, 34.07], [5.59, 1.73, 32.7], [2.46, 1.73, 32.7], [1.42, 0.26, 32.7], [1.45, 2.48, 31.32], [3.52, 0.96, 31.36], [1.41, 0.26, 29.94], [0.38, 3.18, 29.95], [5.63, 1.7, 30.05], [3.53, 1.11, 28.69], [1.43, 2.49, 28.52], [5.61, 1.71, 26.96], [2.59, 1.69, 27.29], [1.38, 0.35, 27.12], [3.69, 0.89, 26.1], [5.84, 3.76, 44.73], [5.55, 1.76, 43.7], [4.65, 4.6, 43.62], [3.35, 3.31, 43.89], [3.5, 5.41, 42.35], [5.53, 3.98, 42.17], [3.49, 3.21, 40.86], [0.39, 3.2, 40.92], [5.59, 1.72, 40.9], [5.6, 3.92, 39.51], [3.52, 5.4, 39.55], [1.42, 4.68, 38.17], [4.54, 4.68, 38.17], [3.5, 3.2, 38.17], [3.5, 5.41, 36.8], [5.59, 3.94, 36.81], [3.5, 3.2, 35.44], [2.46, 6.15, 35.44], [1.42, 4.67, 35.44], [5.58, 3.94, 34.07], [3.5, 5.41, 34.07], [1.42, 4.68, 32.7], [4.54, 4.68, 32.7], [3.5, 3.2, 32.7], [3.51, 5.41, 31.31], [5.6, 3.93, 31.36], [3.51, 3.2, 30.04], [2.45, 6.15, 29.94], [1.39, 4.68, 29.95], [5.49, 3.88, 28.67], [3.47, 5.37, 28.53], [1.34, 4.7, 27.26], [4.62, 4.56, 27.26], [3.28, 3.36, 26.84], [5.79, 3.79, 26.07]], "largest_force_eV_per_A": 0.073}, "notes_on_the_results": {"warnings": ["In the slab of LaAlO₃, the elements' potentials have shifted from the bulk's by amounts that differ by 0.52 eV, and their mean places its edges.", "LaAlO₃'s bare levels, and so the dipole, are those of its partly filled plane, and may be far from a real surface's. So may the line-up, where the crystals hardly bond.", "The joined cell has rearranged, moving an atom of F in Cs₂GeF₆ by 1.4 Å, and another search could end elsewhere."]}, "run_times": ["structure search with the learned potential PET-MAD and D3 (159 atoms): 408 s on 16 vCPUs (AMD EPYC).", "r²SCAN+rVV10 potentials and edges of a bulk crystal in our DFT code, 2 runs (5 to 9 atoms): 4 to 5 s each on 16 vCPUs (AMD EPYC).", "HSE06 band edges of a bulk crystal in our DFT code, 2 runs (5 to 9 atoms): 5 to 7 s each on 16 vCPUs (AMD EPYC).", "r²SCAN+rVV10 relaxation of a slab in our DFT code, 3 runs (54 to 159 atoms): 42 to 827 s each on 16 vCPUs (AMD EPYC, Intel Xeon).", "r²SCAN+rVV10 single point of a slab in our DFT code, 3 runs (54 to 159 atoms): 66 to 453 s each on 16 vCPUs (Intel Xeon)."]}